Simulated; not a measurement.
{"what": "One O atom of 25 eV hits bare Ru(0001), along the normal, as an ion from a plasma would", "aimed_at": "a point 0.1 Å from the highest Ru atom", "series": "Other records change one of the energy, the projectile, the angle, the aim and the surface.", "method": "Born–Oppenheimer dynamics on r²SCAN forces from plane-wave PAW DFT in VASP, at a cutoff of 400 eV, with the PAW files Ru_sv_GW and O_GW_new, the Γ point, Gaussian smearing of 0.2 eV and no dipole correction. Our script moved the atoms by velocity Verlet, with a varying time step. The slab was relaxed in r²SCAN, to forces of 0.02 eV/Å, and starts at rest, with no thermal or zero-point motion. The O arrives as a neutral atom with 25 eV far from the surface, and stands for an ion that has been neutralised on its way in. It starts 1.0 Å beyond a bond's length, without spin, which the metal would soon quench, and at the speed that gives the total energy of the spin-polarised atom far away. The atoms at the slab's back are on weak springs, with friction and a mass of at least 16 daltons, so that they take up the shock as a deep solid would. Atoms over 5.3 Å to the side of the first contact have a weaker friction, which takes up what would have spread sideways, unless the projectile has touched them or they're off their sites. Spin-polarised states are tried as atoms come loose, but only for H and for those with two or more unpaired electrons when free, and not always for fast ones, which can be taken out from 1 Å beyond a bond's length. If a trial's state is lower, and the atom or group that gains the moment is loose, that gets the difference back as motion, having been pulled back by too high a state. Otherwise the difference is lost. Whatever comes clear of the slab is taken out of the cell, and its energy is corrected for the rest of its way by calculating it and the slab apart. The run ends 60 fs after the last atom had 1 eV or was on its way out, or at a limit of time or steps. It goes on for up to 510 fs after the hardest collision while a halogen, or a projectile heavier than He, is driven in and most of the energy is potential, since it may then rebound. If a bond has changed, an atom other than H is over 2 Å from its place, or the slab has gained or lost an atom, it's then relaxed with its back held, which is a sudden quench.", "surface": "The slab was cut from the bulk crystal, with 5 atomic layers. The lowest 2 are held at the bulk's places. For this impact it was repeated sideways, to 2.33 times the area. The cell is Ru₁₄₀, over 176 Å², and 8.4 Å thick. Here only 28 atoms count as its back, and the rest are free.", "known_errors": "This is one trajectory, and no yield or mean. The first collision changes smoothly with the aim and the energy, but what leaves and what damage stays can change wholly with a shift of a few tenths of an Å, as a real surface's vibrations would bring. The surface is undamaged, where one under a plasma is soon disordered. The electrons stay in their ground state, so an ion's neutralisation energy and any heating of the electrons are left out. The usual cells' sizes and frictions were tested with the learned potential NEP89 and a ZBL repulsion, on 780 impacts of Ar at 25 to 75 eV on 13 surfaces, against cells of about 800 to 1,500 atoms, which for the amorphous ones were wider but no deeper. The projectile's fate was the same in 97%, and the energy that it kept differed by a mean 0.4% of the impact's. Where either cell lost an atom off its top, both lost as many in about 70%. The counts of broken bonds differed by 28% of their mean. This sort of impact hasn't been checked against measurements.", "depths": "Depths count down from the host's top, which is the highest atom of its own elements in the slab at rest, outside any loose molecule, and are negative above that. Bonds are judged by distance.", "first_atoms_near_the_line_of_flight_in_r²SCAN": [{"atom": "Ru", "depth_Å": 0.0, "off_the_line_by_Å": 0.1, "bonded_to": "9 Ru", "its_shortest_bond_Å": 2.57, "Bader_charge_e": -0.06}, {"atom": "Ru", "depth_Å": 2.05, "off_the_line_by_Å": 1.48, "bonded_to": "12 Ru", "its_shortest_bond_Å": 2.57, "Bader_charge_e": 0.07}, {"atom": "Ru", "depth_Å": 2.05, "off_the_line_by_Å": 1.54, "bonded_to": "12 Ru", "its_shortest_bond_Å": 2.57, "Bader_charge_e": 0.07}, {"atom": "Ru", "depth_Å": 2.05, "off_the_line_by_Å": 1.65, "bonded_to": "12 Ru", "its_shortest_bond_Å": 2.57, "Bader_charge_e": 0.07}], "outcome_in_r²SCAN": "The O is reflected, and keeps 13.96 eV (55.8% of its energy). Nothing else leaves within 128 fs. No bond is left broken or new.", "the_trajectory_in_r²SCAN": {"fs": 128, "steps": 66, "the_projectile's_greatest_depth_Å": -1.08, "its_closest_approaches_Å": {"Ru": 1.1}, "what_came_clear": [{"what": "O", "through": "the top", "clear_after_fs": 25, "kinetic_energy_far_away_eV": 13.96, "degrees_from_the_normal": 14, "turned_by_degrees": 166, "cost_of_the_rest_of_its_way_when_taken_out_eV": 0.23}], "greatest_kinetic_energy_of_one_of_the_slab's_atoms_eV": {"Ru": {"in_the_trajectory": 11.37, "from_a_head-on_collision_of_two_free_atoms": 11.8}}, "where_the_energy_is_at_the_end_eV": {"the_motion_of_all_that_left": 13.96, "the_motion_of_all_that_stayed": 4.69, "potential_energy": 6.06, "taken_up_by_friction": 0.28, "lost_by_the_total's_error": 0.01}, "some_steps": {"columns": ["fs", "the projectile's depth, Å", "its kinetic energy, eV", "its nearest atom, Å", "the slab's kinetic energy, eV", "the potential energy, eV"], "rows": [[0.5, -3.06, 24.78, "Ru 3.06", 0.0], [4.1, -2.43, 26.65, "Ru 2.43", 0.0, -1.78], [7.6, -1.8, 29.02, "Ru 1.79", 0.02, -4.26], [11.9, -1.11, 4.26, "Ru 1.12", 1.24, 19.58], [12.5, -1.08, 0.5, "Ru 1.10", 2.8, 21.88], [17.8, -1.64, 17.31, "Ru 1.89", 11.24, -3.61], [22.3, -2.25, 15.17, "Ru 2.72", 9.36, 0.48], [67.6, null, null, null, 3.6, 7.43], [109.6, null, null, null, 3.61, 7.29]]}}, "the_hardest_collision": {"about": "The step with the greatest force on the projectile, before anything had left. Its potential energy counts from the slab at rest and the projectile far away, and is a single point in each method on r²SCAN's structures. ", "fs": 12.5, "depth_Å": -1.08, "nearest_atom": "Ru", "distance_Å": 1.1, "r²SCAN_force_eV_per_Å": 143.4, "the_projectile's_kinetic_energy_eV": 0.5, "potential_energy_eV": {"r²SCAN": 21.88, "r²SCAN+rVV10": 21.77, "PBEsol": 21.2, "RPBE": 22.73}, "the_methods'_spread": "1.53 eV, which is 6% of the impact's energy"}, "starting_structure": {"about": "36 atoms at and beneath the first contact, relaxed in r²SCAN. All places are in Cartesian Å, with x and y from the aim, and z from the host's top. The line of flight crosses x = y = 0 at z = 0.00.", "cell": [[9.343, -10.788, 0.0], [14.014, 2.697, 0.0], [0.0, 0.0, 22.4]], "atoms": ["Ru -0.09 -0.03 0.00", "Ru 2.24 1.31 0.00", "Ru 2.24 -1.38 0.00", "Ru -0.09 2.66 0.00", "Ru -0.09 -2.73 0.00", "Ru -2.43 1.31 0.00", "Ru -2.43 -1.38 0.00", "Ru 4.58 -0.03 0.00", "Ru 2.24 4.01 0.00", "Ru 2.24 -4.08 0.00", "Ru -2.43 4.01 0.00", "Ru -2.43 -4.08 0.00", "Ru -4.77 -0.03 0.00", "Ru 4.58 2.66 0.00", "Ru 4.58 -2.73 0.00", "Ru -0.09 5.36 0.00", "Ru -0.09 -5.43 0.00", "Ru 0.68 1.31 -2.05", "Ru 0.68 -1.38 -2.05", "Ru -1.65 -0.03 -2.05", "Ru 3.02 -0.03 -2.05", "Ru -1.65 2.66 -2.05", "Ru -1.65 -2.73 -2.05", "Ru 3.02 2.66 -2.05", "Ru 0.68 4.01 -2.05", "Ru 3.02 -2.73 -2.05", "Ru 0.68 -4.08 -2.05", "Ru -3.99 1.31 -2.05", "Ru -3.99 -1.38 -2.05", "Ru -0.09 -0.03 -4.20", "Ru 2.24 1.31 -4.20", "Ru 2.24 -1.38 -4.20", "Ru -0.09 2.66 -4.20", "Ru -0.09 -2.73 -4.20", "Ru -2.43 1.31 -4.20", "Ru -2.43 -1.38 -4.20"]}, "run_times": ["a relaxation in VASP, with no result: 5,925 s on 32 vCPUs (AMD EPYC).", "r²SCAN relaxation in VASP (140 atoms): 9,055 s on 32 vCPUs (Intel Xeon).", "single points of a free atom or molecule in VASP, in several spin states (r²SCAN) (1 atoms): 85 s on 16 vCPUs (AMD EPYC).", "a leg of a r²SCAN trajectory in VASP, 4 runs (141 atoms): 2,687 to 15,435 s each on 32 vCPUs (AMD EPYC, Intel Xeon).", "single points in VASP (r²SCAN, r²SCAN+rVV10, PBEsol, RPBE), 2 runs (140 to 141 atoms): 1,840 to 3,000 s each on 32 vCPUs (AMD EPYC).", "single points of a free atom or molecule in VASP, in several spin states (r²SCAN, r²SCAN+rVV10, PBEsol, RPBE) (1 atoms): 234 s on 16 vCPUs (AMD EPYC).", "r²SCAN single point in VASP, with Bader's charges by critic2 (140 atoms): 2,023 s on 32 vCPUs (AMD EPYC)."]}